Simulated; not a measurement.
{"formula": "PtIr5S8", "space_group": "F-43m", "property": "orbital make-up of the electronic states", "method": {"name": "r²SCAN, with Löwdin's projections of the states", "program": "our DFT code", "known_error": "In our tests on 61 crystals, our DFT code and VASP agreed within 0.05 eV on a centre and 1 point on a share nine times in ten, but another choice of orbitals often changes a share by 10 to 60% of itself, and typically moves a centre by 0.1 eV, or by 0.3 for an early metal's d and 0.7 for a metal's p."}, "notes": ["Our DFT code projects the states on free atoms' orbitals, made orthogonal by Löwdin's method, and our own script averages over energy, so counts and shares are approximate.", "A shell's centre is the mean energy of the middle 80% of its filled states, over all its element's atoms, and its marks are the means around their 10% and 90% points. Its count includes its share of the bonds, so a formally empty shell has one too.", "Energies are from the Fermi level, and states are counted down to −12 eV, or −17 for S 3p. A shell may have gaps between its marks, so its centre is a mean and needn't be a level. Weight in a distant band can pull a mark far out, and the centre too.", "Densities of states are of both spins, and are converged to about 5%, except beside narrow peaks and in dips. Those at the Fermi level are averaged over about 0.1 eV, so beside a steep edge they take in its tail.", "The rest of the states lies in shells that aren't named, such as most elements' outer s, or in no orbital, as between the atoms. Most metals' empty p shells aren't projected on, so their neighbours' counts and shares take in part of that weight.", "These states are calculated without spin–orbit coupling, which would split Ir 5d and Pt 5d."], "structure": {"cell": {"a": 9.858}, "sites": [["Pt", "4a", 0, 0, 0], ["Ir", "4c", 0.25, 0.25, 0.25], ["Ir", "16e", 0.626, 0.626, 0.626], ["S", "16e", 0.3838, 0.3838, 0.3838], ["S", "16e", 0.8643, 0.8643, 0.8643]], "relaxed_in": "r²SCAN", "starting_structure": "a guess, made by putting other elements into a known structure and scaling its cell"}, "values": {"filled_shells": {"Pt 5d": {"electrons_per_atom": 8.8, "centre_eV": -3.33, "lower_mark_eV": -6.5, "upper_mark_eV": -1.0}, "Ir 5d": {"electrons_per_atom": 7.6, "centre_eV": -3.26, "lower_mark_eV": -6.6, "upper_mark_eV": -1.0}, "S 3p": {"electrons_per_atom": 4.3, "centre_eV": -5.27, "lower_mark_eV": -7.5, "upper_mark_eV": -1.5}}, "states_at_the_fermi_level_per_eV_per_atom": 0.61, "mean_states_per_eV_per_atom_in_ranges_from_the_fermi_level": {"−1.5 to 0 eV": 0.58, "−0.3 to 0 eV": 0.37, "0 to 0.3 eV": 0.55, "0 to 1.5 eV": 0.24}, "shares_at_the_fermi_level_percent": {"Ir 5d": 48, "S 3p": 34, "Pt 5d": 7, "the rest": 11}, "states_at_the_fermi_level_per_eV_per_atom_of_its_element": {"Pt 5d": 0.58, "Ir 5d": 0.83, "S 3p": 0.37}}, "ground_state": {"method": "r²SCAN", "program": "our DFT code", "energy_above_hull_meV_per_atom": 121, "magnetic_order": "none"}, "notes_on_the_results": {"notes": ["Within 1.5 eV of the Fermi level the density of states, per eV and atom and averaged over about 0.1 eV, is highest (0.71) at −0.50 eV. Unaveraged, it is under 0.002, as in a gap or a very light band, from about +0.68 to +1.53 eV."]}, "run_times": {"this_property": ["Our DFT code, r²SCAN single point with density of states (14 atoms, 7×7×7 k-mesh, 13×13×13 k-mesh for the density of states): 54 s on 16 vCPUs (AMD EPYC)."]}}